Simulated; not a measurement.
{"film": "amorphous In–Ga oxide (In:Ga = 1:1)", "defect": "an oxygen vacancy", "series": "Oxygen vacancies in amorphous In–Ga oxide (In:Ga = 1:1), from site to site", "method": "Plane-wave PAW DFT in our DFT code, at the one k-point (¼, ¼, ¼) and at the film's own fixed lattice. r²SCAN found the structures, with the middle of a smooth cutoff at 330 eV in the searches and then at 540 eV. HSE06, DD-PBE0 and HISS are single points at those structures, at 510 eV. DD-PBE0 has 1/ε∞ = 0.275 of exact exchange, by the film's calculated ε∞, and HISS is a double range-separated hybrid. An even number of electrons was relaxed without spin, and then tested for a lower magnetic state in r²SCAN, but in the hybrids only at saddles with a narrow gap. \"HSE06, relaxed\" is no single point, but has each structure converged again in HSE06. At each charge DFT relaxed starting structures about the site, and for a full shell that stayed there a learned potential proposed more. The lowest form at the site was taken, which needn't be the lowest in the cell. Where hops were searched, it then settled, step by step, into any lower minimum that it reaches with its electrons kept, either over less than 0.2 eV or, if that minimum is no hop away, by a way no higher than its lowest hop. Values are for the settled form unless they say otherwise. A vacancy lies at that O site of the perfect film which is left over when all O are matched to those by the least movement, so it can move while trapped electrons stay on some of the same metals. An ionised one often settles at another site, and its main level then includes that move. Annealing, which wasn't done, would let an ionised one find lower sites and the glass close up further about it, and so raise its levels. A hop moves an O or H by over 1.5 Å to another site, or changes what an H is bonded to. It keeps any trapped electrons at every minimum and saddle on its way, and in r²SCAN has a barrier back of at least 0.15 eV. Its barrier is r²SCAN's highest saddle over the start, with no zero-point energy or correction for images. Where it has several, those within 0.1 eV of that one were tested too, and some lower ones, as where its prefactor is large. Its rate adds the waiting time over any of them that lengthens the wait by a quarter or more in some method. An untested one may still be the slowest. A rate is along that one way, and counts no time in any minimum but the start. A hop's end may fall further. A single hop may be undone, so these aren't the activation energies of diffusion. Climbing-image nudged elastic bands (NEBs) ran towards the likeliest neighbouring minima. A saddle was sought at each hump, and any that converged was relaxed down both sides, until saddles, or NEBs with no hump, joined the two ends, or a few rounds had run. The lowest hops found are given, with each sort of end in turn. Rates are from harmonic transition-state theory with quantum modes and no thermal expansion, times Skodje and Truhlar's tunnelling factor for a parabolic barrier. A prefactor is one saddle's rate divided by exp(−barrier/kT), so it includes the zero-point energy, which the barrier leaves out. Every method's rate has r²SCAN's prefactor, in which any other mode within 15 cm⁻¹ of zero counts as 15. The modes are the whole cell's, at the lower cutoff. Structures and charges are r²SCAN's. In, Ga and Zn count as bonded to O within 2.65, 2.35 and 2.5 Å, and to H within 2.45, 2.2 and 2.25. A bond to O is broken or made if it passes that by 0.15 Å on both sides. Coordinates are in Å from the O, the vacant site, the H or the middle of two H.", "film's_making": "The film is modelled by 8 cubic, periodic and stoichiometric cells of 180 atoms, with no surface and no hydrogen of their own. A learned potential cooled each from a melt, at 10 K/ps from 1,900 to 700 K, at no pressure. r²SCAN relaxed the cells to zero pressure, though a cube keeps a shear stress of about 1 GPa, and aged them: it put a vacancy (neutral, and +2) or a proton at each O, or a hydride beside each metal atom, relaxed, undid that and relaxed again, and kept any form that was over 0.04 eV lower with no O–O or metal–metal bond. A wider search can still find lower ones. A sputtered or ALD film isn't made so, and its structure may differ.", "known_errors": "At 34 sites r²SCAN's search was repeated with twice the effort and another seed. Of their 50 lowest barriers, 37 stayed within 0.05 eV. The rest moved by a median of 24%, and three several-fold, mostly as the defect began in another form. At the full cutoff and with opposite finite differences, 12 hops' r²SCAN prefactors moved by 0.08 of a decade (root mean square; 20%), but the harmonic approximation itself wasn't tested. Converged again in cells eight times as large, in r²SCAN at the lower cutoff, 61 barriers moved by 0.10 eV (root mean square; 12% of their mean), and most where the defect rearranges the film widely. Nine more had saddles whose filled level lay over r²SCAN's conduction edge or within 0.3 eV of it, and at least four of those ionised. Even with their electrons kept at the defect, the nine fell by 25% on average (17% in HSE06 at those structures), and two by over 75%. At the same structures, 31 r²SCAN barriers differed in VASP by 0.05 eV (root mean square; 6%). Against the RPA at the same structures, 36 barriers of defects with H were on average 12% lower in r²SCAN, and 7 to 8% in HSE06 and DD-PBE0, while HISS's scattered by 12%. For 24 of bare vacancies, the root mean square difference was 5% in HSE06 and DD-PBE0, 10% in r²SCAN and 14% in HISS. ", "lab_check": "We found no measured barrier or rate that is known to be this defect's, so these values are unchecked. Models of films' anneals and transistors' drift that were built on like calculations have missed their tests against measurements.", "cell": {"atoms": "In36 Ga36 O108", "side_Å": 13.26, "film's_density_g/cm³": 6.02}, "site": "cell 7, site 74 (In3Ga), an O that was chosen at random, apart from its cell's others", "charges": [{"charge": "+2", "start": {"vacant_O_site_in_the_perfect_film,_which_isn't_the_chosen_one": {"its_metals_(and_how_many_O_each_has)": "Ga at 1.87 Å (4 O), In at 2.14 Å (6 O), In at 2.38 Å (6 O), In at 2.39 Å (6 O)", "Bader_charge_e": -1.31, "electron's_potential_energy_over_the_mean_at_O_eV": 0.25}}, "search": "26 relaxations at neighbouring places, 79 NEBs and 83 saddles", "hops": [{"hop": "the vacancy moves", "saddles_on_the_way": 5, "at_the_highest": "a rearrangement on the way", "film's_change": {"furthest_move": "O by 3.31 Å", "move_over_0.5_Å": "8 O and 2 Ga", "bonds_broken": "3 In–O and 6 Ga–O", "bonds_made": "5 In–O and 3 Ga–O"}, "saddle": {"its_unstable_mode_moves_most": "O", "moving_O's_metals": "Ga at 1.80 Å (4 O), In at 2.04 Å (5 O), In at 2.25 Å (6 O)", "atoms_within_3.5_Å_of_the_moving_O_xyz": "O 0.00 0.00 0.00; Ga 1.35 -1.07 0.53; In -1.45 1.43 0.12; In -0.29 -0.77 -2.09; O -1.34 1.00 -1.97; O 1.23 -2.21 -0.99; O 2.88 -0.26 -0.09; O 0.92 -2.06 1.99; O -0.71 1.93 2.31; O 2.14 1.57 1.61; In 2.62 1.73 -0.68; O -1.75 -2.18 -1.68; In -2.35 -2.56 0.25", "imaginary_wavenumber_cm⁻¹": 104}, "end": {"metals_about_the_emptied_site": "In3Ga"}, "end_over_the_start_eV": {"r²SCAN": 0.05, "HSE06": 0.14, "DD-PBE0": 0.16, "HISS": 0.24}, "barrier_eV": {"r²SCAN": 0.59, "HSE06": 0.61, "DD-PBE0": 0.61, "HISS": 0.61}, "barrier's_range_across_methods": {"eV": 0.02, "percent_of_their_mean": 3}, "repeats": [{"method": "Exact exchange with RPA correlation in our DFT code, on r²SCAN's orbitals, with a screening cutoff of 200 eV and at the same k-point and structures. The program warns of so coarse a mesh, but in one InGaZnO₄ cell a 2×2×2 one moved a level and two barriers by under 0.01 eV (about 1% of a barrier).", "barrier_eV": 0.63}], "zero-point_change_eV": 0.0, "rates": {"100 °C": {"prefactor_THz": 1.8, "log10_of_the_rate_per_second": {"r²SCAN": 4.2, "HSE06": 4.1, "DD-PBE0": 4.0, "HISS": 4.0}, "range_in_decades": 0.3}, "250 °C": {"prefactor_THz": 1.9, "log10_of_the_rate_per_second": {"r²SCAN": 6.6, "HSE06": 6.5, "DD-PBE0": 6.4, "HISS": 6.4}, "range_in_decades": 0.2}, "400 °C": {"prefactor_THz": 2.0, "log10_of_the_rate_per_second": {"r²SCAN": 7.9, "HSE06": 7.8, "DD-PBE0": 7.7, "HISS": 7.7}, "range_in_decades": 0.1}}}, {"hop": "the vacancy moves", "saddles_on_the_way": 2, "film's_change": {"furthest_move": "O by 2.55 Å", "move_over_0.5_Å": "9 O and 3 Ga", "bonds_broken": "2 In–O and 5 Ga–O", "bonds_made": "4 In–O and 4 Ga–O"}, "saddle": {"its_unstable_mode_moves_most": "O", "moving_O's_metals": "Ga at 1.86 Å (4 O), In at 2.13 Å (5 O), Ga at 2.28 Å (5 O)", "atoms_within_3.5_Å_of_the_moving_O_xyz": "O 0.00 0.00 0.00; Ga 1.16 0.77 1.24; In -0.71 0.76 -1.86; Ga -0.17 -2.07 -0.92; O -1.85 -1.00 -1.39; O 0.71 -0.52 2.55; O 2.47 1.38 0.08; In -2.72 -0.98 0.57; O -1.32 -2.63 0.61; O 1.20 -2.80 0.13; O 1.26 0.99 -2.65; O -1.64 2.48 -1.44; In 3.01 0.08 -1.43; In 0.39 -2.61 2.08", "imaginary_wavenumber_cm⁻¹": 117}, "end": {"metals_about_the_emptied_site": "In2Ga"}, "end_over_the_start_eV": {"r²SCAN": -0.88, "HSE06": -0.82, "DD-PBE0": -0.82, "HISS": -0.81}, "barrier_eV": {"r²SCAN": 0.6, "HSE06": 0.63, "DD-PBE0": 0.63, "HISS": 0.66}, "barrier's_range_across_methods": {"eV": 0.06, "percent_of_their_mean": 10}, "zero-point_change_eV": -0.01, "rates": {"100 °C": {"prefactor_THz": 0.77, "log10_of_the_rate_per_second": {"r²SCAN": 3.8, "HSE06": 3.4, "DD-PBE0": 3.3, "HISS": 2.9}, "range_in_decades": 0.9}, "250 °C": {"prefactor_THz": 0.75, "log10_of_the_rate_per_second": {"r²SCAN": 6.1, "HSE06": 5.8, "DD-PBE0": 5.8, "HISS": 5.5}, "range_in_decades": 0.6}, "400 °C": {"prefactor_THz": 0.75, "log10_of_the_rate_per_second": {"r²SCAN": 7.4, "HSE06": 7.2, "DD-PBE0": 7.1, "HISS": 6.9}, "range_in_decades": 0.5}}}, {"hop": "the vacancy moves", "saddles_on_the_way": 1, "film's_change": {"furthest_move": "O by 2.24 Å", "move_over_0.5_Å": "4 O", "bonds_broken": "2 In–O and 2 Ga–O", "bonds_made": "3 In–O"}, "saddle": {"its_unstable_mode_moves_most": "O", "moving_O's_metals": "In at 1.99 Å (5 O), In at 2.01 Å (5 O)", "atoms_within_3.5_Å_of_the_moving_O_xyz": "O 0.00 0.00 0.00; In -0.51 -1.31 1.41; In 1.67 0.31 -1.08; O 1.24 2.31 -0.88; O -2.52 -0.32 1.13; In 0.51 2.66 1.02; O 2.94 -1.10 -0.19; Ga -3.05 -0.58 -0.64; O 1.22 -0.81 -2.93; O 1.03 -2.92 1.09; O -1.34 2.42 1.81; In -0.54 -2.02 -2.64", "imaginary_wavenumber_cm⁻¹": 157}, "end": {"metals_about_the_emptied_site": "In3"}, "end_over_the_start_eV": {"r²SCAN": 0.42, "HSE06": 0.37, "DD-PBE0": 0.36, "HISS": 0.28}, "barrier_eV": {"r²SCAN": 0.96, "HSE06": 0.93, "DD-PBE0": 0.93, "HISS": 0.91}, "barrier's_range_across_methods": {"eV": 0.05, "percent_of_their_mean": 5}, "zero-point_change_eV": 0.02, "rates": {"100 °C": {"prefactor_THz": 4.3, "log10_of_the_rate_per_second": {"r²SCAN": -0.3, "HSE06": 0.0, "DD-PBE0": 0.1, "HISS": 0.3}, "range_in_decades": 0.6}, "250 °C": {"prefactor_THz": 5.4, "log10_of_the_rate_per_second": {"r²SCAN": 3.5, "HSE06": 3.7, "DD-PBE0": 3.8, "HISS": 3.9}, "range_in_decades": 0.4}, "400 °C": {"prefactor_THz": 5.9, "log10_of_the_rate_per_second": {"r²SCAN": 5.6, "HSE06": 5.8, "DD-PBE0": 5.8, "HISS": 5.9}, "range_in_decades": 0.3}}}], "notes": ["The search ended while the defect was still finding lower forms, so few of this one's hops were tried.", "At the start, relaxing in HSE06 led to another structure, with a move of 0.6 Å, so that has no value."]}, {"charge": "0", "start": {"vacant_O_site_in_the_perfect_film": {"its_metals_(and_how_many_O_each_has)": "Ga at 1.85 Å (4 O), In at 2.23 Å (6 O), In at 2.29 Å (6 O), In at 2.34 Å (6 O)", "Bader_charge_e": -1.31, "electron's_potential_energy_over_the_mean_at_O_eV": -0.24}, "trapped_electrons": {"of_the_highest_filled_level": "Ga with 3 O has 28% (and gains 0.85 e), In with 5 O has 10% (and gains 0.29 e)", "closest_of_those_metals": "Ga–In at 2.80 Å, against 3.29 in the perfect film"}}, "search": "13 relaxations at neighbouring places, 13 NEBs and 15 saddles", "ionising": "It can give electrons to the conduction band. In r²SCAN the lowest such way found has its top 0.66 eV over the start. That is only an upper bound, and has no rate, since the band lies well over its true edge at this k-point. That way is lower than any hop that was found at this charge, so in r²SCAN it would probably ionise first.", "hops": [{"hop": "the vacancy moves", "saddles_on_the_way": 1, "film's_change": {"furthest_move": "O by 2.66 Å", "move_over_0.5_Å": "1 O", "bonds_broken": "1 Ga–O", "bonds_made": "1 In–O and 1 Ga–O"}, "saddle": {"its_unstable_mode_moves_most": "O", "moving_O's_metals": "In at 1.97 Å (5 O), In at 2.02 Å (5 O)", "atoms_within_3.5_Å_of_the_moving_O_xyz": "O 0.00 0.00 0.00; In -1.89 -0.56 0.02; In 0.54 1.29 1.45; O 2.30 -0.21 1.26; O -0.33 -0.91 -2.51; In 0.69 0.89 -2.65; Ga 0.22 -2.43 -1.66; O -1.45 -2.67 -0.84; O 1.96 -2.23 -1.12; Ga -0.71 2.99 -0.97; Ga -0.42 -1.95 2.56; O -2.08 -1.79 1.81; In 3.21 -0.68 -0.49; O -1.23 2.31 2.10; O 1.92 2.73 0.61; O 2.69 0.79 -1.95", "imaginary_wavenumber_cm⁻¹": 177}, "end": {"trapped_electrons": {"of_the_highest_filled_level": "Ga with 3 O has 16% (and gains 0.56 e), In with 5 O has 12% (and gains 0.42 e), In with 5 O has 8% (and gains 0.26 e)", "closest_of_those_metals": "Ga–In at 2.87 Å, against 3.15 in the perfect film"}, "metals_about_the_emptied_site": "In2Ga"}, "end_over_the_start_eV": {"r²SCAN": -1.0, "HSE06": -0.97, "DD-PBE0": -0.96, "HISS": -0.94, "HSE06, relaxed": -0.97}, "barrier_eV": {"r²SCAN": 1.83, "HSE06": 2.02, "DD-PBE0": 2.11, "HISS": 2.36, "HSE06, relaxed": 2.0}, "barrier's_range_across_methods": {"eV": 0.53, "percent_of_their_mean": 26}, "repeats": [{"method": "Exact exchange with RPA correlation in our DFT code, on r²SCAN's orbitals, with a screening cutoff of 200 eV and at the same k-point and structures. The program warns of so coarse a mesh, but in one InGaZnO₄ cell a 2×2×2 one moved a level and two barriers by under 0.01 eV (about 1% of a barrier).", "barrier_eV": 2.12}], "zero-point_change_eV": -0.06, "rates": {"100 °C": {"prefactor_THz": 1800.0, "log10_of_the_rate_per_second": {"HSE06": -12.0, "DD-PBE0": -13.3, "HISS": -16.7, "HSE06, relaxed": -11.7}, "range_in_decades": 4.9}, "250 °C": {"prefactor_THz": 1500.0, "log10_of_the_rate_per_second": {"HSE06": -4.2, "DD-PBE0": -5.1, "HISS": -7.6, "HSE06, relaxed": -4.0}, "range_in_decades": 3.5}, "400 °C": {"prefactor_THz": 1500.0, "log10_of_the_rate_per_second": {"HSE06": 0.1, "DD-PBE0": -0.6, "HISS": -2.5, "HSE06, relaxed": 0.2}, "range_in_decades": 2.7}}, "notes": ["At the saddle, in r²SCAN, the highest filled level lies over the conduction edge or within 0.3 eV of it, so in a larger cell the band may take its electrons.", "Its prefactor is unusually large, as the modes are much softer at the saddle. The harmonic rate may be too high."]}]}], "note_on_the_runs": "A run of rough relaxations has up to four, with the time of all and the steps of the longest.", "run_times": ["rough r²SCAN relaxations of a search, in our DFT code, 14 runs (179 atoms): 59 to 610 s each on 8 vCPUs (AMD EPYC).", "rough r²SCAN bands, with their saddles and descents, in our DFT code, 92 runs (179 atoms): 106 to 2,226 s each on 8 vCPUs (AMD EPYC, Intel Xeon).", "r²SCAN saddle search and single point, in our DFT code, 5 runs (179 atoms): 310 to 735 s each on 8 vCPUs (AMD EPYC).", "single points in HSE06, DD-PBE0, HISS, with the search for lower states, in our DFT code, 8 runs (179 atoms): 38 to 113 s each on one H200.", "HSE06 saddle search and single point, in our DFT code, 4 runs (179 atoms): 27 to 34 s each on one H200.", "r²SCAN relaxation and single point, in our DFT code, 4 runs (179 atoms): 223 to 351 s each on 8 vCPUs (AMD EPYC).", "HSE06 relaxation and single point, in our DFT code, 4 runs (179 atoms): 20 to 27 s each on one H200.", "the whole cell's rough r²SCAN force constants, by finite differences, in our DFT code, 6 runs (179 atoms): 173 to 261 s each on one H200.", "single point with r²SCAN, then the RPA, in our DFT code, 4 runs (179 atoms): 99 to 107 s each on one H200."]}